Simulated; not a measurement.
{"formula": "FrSiH3", "space_group": "Pnma", "property": "relaxed structure and formation energy", "method": {"name": "r²SCAN", "program": "dft", "known_error": "On compounds other than oxides and halides in our tests, it missed measured formation enthalpies by 0.06 eV per atom and volumes by 1.6% on average."}, "notes": ["DFT took every step of the relaxation. No distortion of lower symmetry was looked for, except any that an order of spins or orbitals brings, so the crystal may be unstable against one.", "The values with spin–orbit coupling rest on a further run, with no atom moved. All the others leave it out.", "The hull is built from a list of measured and predicted phases of these elements, in the same method. Most of those were relaxed by a learned potential and then loosely by DFT, which in a few left the potential's cell as it was.", "The formation energy leaves out zero-point energy, which matters with so much hydrogen.", "A label such as H1 counts that element's sites, in the structure's order.", "Our list of phases has no other structure of this formula, so none was compared.", "Nearly all the compounds of Fr from which the hull is built are copies of like elements' compounds, so a missing competing phase is likelier than usual.", "Francium has no stable isotope, so this crystal is radioactive.", "The gap in r²SCAN is typically 20 to 30% too narrow, by our tests."], "caution": "Some of these results are doubtful; see the notes after them.", "values": {"formation_energy_eV_per_atom": -0.178, "energy_above_hull_meV_per_atom": 19, "band_gap_eV": 2.46, "gap_is_direct": true, "least_direct_gap_eV": 2.46, "density_g_per_cm3": 3.78, "volume_Å3_per_atom": 22.33, "magnetic_order": "none", "formation_energy_with_spin_orbit_eV_per_atom": -0.179, "band_gap_with_spin_orbit_eV": 2.46, "least_direct_gap_with_spin_orbit_eV": 2.46, "dimensions_of_bonding": 3, "is_polar": false, "nearest_neighbours_Å": {"Si–H": 1.53, "Fr–H": 3.18}, "neighbours": {"Fr": "9 H at 3.18 to 3.33 Å", "Si": "3 H (1 at 1.53 and 2 at 1.54 Å) [SiH₃, with angles of 93 and 94°]", "H1": "1 Si at 1.53 Å and 3 Fr (1 at 3.22 and 2 at 3.33 Å)", "H2": "1 Si at 1.54 Å and 3 Fr (1 at 3.18, 1 at 3.22 and 1 at 3.23 Å)"}, "shortest_distances_of_other_pairs_Å": {"Si–Si": 3.97, "Fr–Si": 3.98}, "lowest_mixture_of_other_formulas": [{"formula": "Fr2SiH6", "space_group": "P-3m1", "share_of_atoms": 0.9, "formation_energy_eV_per_atom": -0.219, "structure_is_by_analogy": true}, {"formula": "Si", "share_of_atoms": 0.1}], "energy_above_that_mixture_meV_per_atom": 19}, "structure": {"cell": {"a": 9.749, "b": 6.081, "c": 7.534}, "sites": [["Fr", "4c", 0.1972, 0.25, 0.1621], ["Si", "4c", 0.04, 0.25, 0.6608], ["H", "4c", 0.3842, 0.25, 0.8096], ["H", "8d", 0.0653, 0.0663, 0.7977]], "relaxed_in": "r²SCAN", "before_relaxation": {"source": "a guess, made by putting other elements into another crystal's structure, with its cell estimated from like compounds, by learned potentials and a fit to DFT's volumes", "space_group": "Pnma", "cell": {"a": 9.914, "b": 5.931, "c": 7.674}, "sites": [["Fr", "4c", 0.1864, 0.25, 0.1491], ["Si", "4c", 0.0517, 0.25, 0.6533], ["H", "4c", 0.3976, 0.25, 0.8136], ["H", "8d", 0.0793, 0.0603, 0.7889]]}}, "notes_on_the_results": {"notes": ["Started from a learned potential's guess instead, DFT relaxes the crystal into another form, which isn't clearly lower.", "The formation energy is relative to bcc Fr (a calculated form, as the solid has never been made), diamond Si and H₂ molecules.", "The relaxed crystal is itself among the listed phases, one built by analogy with a form of KSiH₃.", "No moments survive from a start with parallel spins.", "The band gap is direct, at Γ."]}, "run_times": {"relaxation_and_ground_state": ["The learned potential PET-MAD, first guess at the structure, which DFT may not use (20 atoms): 20 s on 4 vCPUs (Intel Xeon).", "r²SCAN single point, 5 runs (20 atoms): from 17 s (18 k-points) to 87 s (24 k-points, spin-polarised) on 4 vCPUs (Intel Xeon), summing to 4.6 min.", "r²SCAN relaxation, 3 runs (20 atoms, 24 k-points): from 10 s (2 steps) to 82 s (11 steps) on 16 vCPUs (Intel Xeon), summing to 1.9 min.", "r²SCAN relaxation (20 atoms, 18 k-points, 4 steps): 72 s on 4 vCPUs (Intel Xeon).", "r²SCAN single point with band energies (20 atoms, 24 k-points, bands at 57 k-points): 20 s on 16 vCPUs (Intel Xeon).", "r²SCAN single point with band energies (20 atoms, 24 k-points, bands at 4 k-points): 21 s on 4 vCPUs (Intel Xeon).", "r²SCAN+SOC single point with band energies (20 atoms, 18 k-points, bands at 11 k-points): 58 s on 16 vCPUs (Intel Xeon).", "Together these used 77 vCPU-minutes."]}}